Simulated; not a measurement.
{"formula": "LaY7O12", "space_group": "I2_12_12_1", "property": "Raman spectrum", "method": {"name": "harmonic modes at Γ, from force constants, Born charges and Raman tensors by perturbation theory in r²SCAN, with Placzek's formula for a powder's areas at 532 nm and 300 K, off resonance", "program": "The DFT code, with our own scripts for the modes, their symmetries and their areas", "known_error": "In our tests on 40 insulators, half of 110 measured Raman lines were met within 1.4%, and nine in ten within 7%; the line of largest area was the one that is measured strongest in 8 of 10 crystals (whose spectra we took from memory), and no efficiency was set against a measured one."}, "notes": ["Strongest means of largest area. Widths aren't calculated, and a narrow line may stand taller.", "Only a few kinds of bond are examined in naming a mode's motion, so it may also stretch others.", "Stability away from Γ wasn't calculated.", "The remaining notes are on the crystal's structure and ground state.", "The gap in r²SCAN is typically 20 to 30% too narrow, by our tests."], "caution": "Some of these results are doubtful; see the notes after them.", "structure": {"cell": {"a": 10.697, "b": 10.707, "c": 10.721}, "sites": [["La", "4c", 0, 0.25, 0.2214], ["Y", "4a", 0.2852, 0, 0.25], ["Y", "4a", 0.7786, 0, 0.25], ["Y", "4b", 0.25, 0.214, 0], ["Y", "4b", 0.25, 0.7178, 0], ["Y", "4c", 0, 0.25, 0.7172], ["Y", "8d", 0.0025, 0.4989, 0.9955], ["O", "8d", 0.0977, 0.141, 0.869], ["O", "8d", 0.104, 0.3658, 0.3765], ["O", "8d", 0.1289, 0.4001, 0.6432], ["O", "8d", 0.1335, 0.0897, 0.134], ["O", "8d", 0.1394, 0.1305, 0.5988], ["O", "8d", 0.146, 0.3711, 0.0971]], "relaxed_in": "r²SCAN", "starting_structure": "a guess, made by putting other elements into another crystal's structure, and relaxing or resizing it with learned potentials"}, "values": {"lines_allowed_by_symmetry": 117, "strongest_line_cm-1": 366, "strongest_line_percent_of_area": 15, "strongest_line_efficiency_1e-9_per_cm_per_sr": 37, "total_efficiency_1e-9_per_cm_per_sr": 240, "lines": [{"frequency_cm-1": 92, "symmetry": "B3", "area_percent_of_strongest": 2, "kinetic_energy_and_motion": "La 65%, Y 27%"}, {"frequency_cm-1": 106, "symmetry": "A", "area_percent_of_strongest": 2, "kinetic_energy_and_motion": "Y 62%, La 31%"}, {"frequency_cm-1": 112, "symmetry": "B2", "area_percent_of_strongest": 2, "kinetic_energy_and_motion": "Y 49%, La 43%"}, {"frequency_cm-1": 117, "symmetry": "B1", "area_percent_of_strongest": 3, "kinetic_energy_and_motion": "Y 51%, La 42%"}, {"frequency_cm-1": 117, "symmetry": "B2", "area_percent_of_strongest": "<1", "kinetic_energy_and_motion": "Y 76%, La 17%"}, {"frequency_cm-1": 119, "symmetry": "B3", "area_percent_of_strongest": 2, "kinetic_energy_and_motion": "Y 58%, La 34%"}, {"frequency_cm-1": 119, "symmetry": "A", "area_percent_of_strongest": "<1", "kinetic_energy_and_motion": "Y 77%, La 16%"}, {"frequency_cm-1": 120, "symmetry": "B1", "area_percent_of_strongest": "<1", "kinetic_energy_and_motion": "Y 87%"}, {"frequency_cm-1": 127, "symmetry": "A", "area_percent_of_strongest": "<1", "kinetic_energy_and_motion": "Y 91%"}, {"frequency_cm-1": 128, "symmetry": "B2", "area_percent_of_strongest": 2, "kinetic_energy_and_motion": "Y 80%"}, {"frequency_cm-1": 130, "symmetry": "B3", "area_percent_of_strongest": "<1", "kinetic_energy_and_motion": "Y 84%"}, {"frequency_cm-1": 131, "symmetry": "B1", "area_percent_of_strongest": "<1", "kinetic_energy_and_motion": "Y 88%"}, {"frequency_cm-1": 139, "symmetry": "B2", "area_percent_of_strongest": "<1", "kinetic_energy_and_motion": "Y 52%, La 42%"}, {"frequency_cm-1": 149, "symmetry": "A", "area_percent_of_strongest": 24, "kinetic_energy_and_motion": "Y 73%, La 18%"}, {"frequency_cm-1": 150, "symmetry": "B3", "area_percent_of_strongest": "<1", "kinetic_energy_and_motion": "Y 93%"}, {"frequency_cm-1": 150, "symmetry": "B1", "area_percent_of_strongest": "<1", "kinetic_energy_and_motion": "Y 94%"}, {"frequency_cm-1": 156, "symmetry": "B2", "area_percent_of_strongest": "<1", "kinetic_energy_and_motion": "Y 71%, La 23%"}, {"frequency_cm-1": 160, "symmetry": "B3", "area_percent_of_strongest": "<1", "kinetic_energy_and_motion": "Y 84%"}, {"frequency_cm-1": 163, "symmetry": "B2", "area_percent_of_strongest": "<1", "kinetic_energy_and_motion": "Y 85%"}, {"frequency_cm-1": 164, "symmetry": "B1", "area_percent_of_strongest": "<1", "kinetic_energy_and_motion": "Y 80%"}, {"frequency_cm-1": 168, "symmetry": "B1", "area_percent_of_strongest": "<1", "kinetic_energy_and_motion": "Y 93%"}, {"frequency_cm-1": 175, "symmetry": "B1", "area_percent_of_strongest": "<1", "kinetic_energy_and_motion": "Y 93%"}, {"frequency_cm-1": 176, "symmetry": "B3", "area_percent_of_strongest": "<1", "kinetic_energy_and_motion": "Y 96%"}, {"frequency_cm-1": 177, "symmetry": "B2", "area_percent_of_strongest": "<1", "kinetic_energy_and_motion": "Y 94%"}, {"frequency_cm-1": 178, "symmetry": "A", "area_percent_of_strongest": 4, "kinetic_energy_and_motion": "Y 73%, La 17%"}, {"frequency_cm-1": 178, "symmetry": "B3", "area_percent_of_strongest": "<1", "kinetic_energy_and_motion": "Y 91%"}, {"frequency_cm-1": 187, "symmetry": "B2", "area_percent_of_strongest": "<1", "kinetic_energy_and_motion": "Y 89%"}, {"frequency_cm-1": 188, "symmetry": "B1", "area_percent_of_strongest": "<1", "kinetic_energy_and_motion": "Y 91%"}, {"frequency_cm-1": 190, "symmetry": "A", "area_percent_of_strongest": 2, "kinetic_energy_and_motion": "Y 87%"}, {"frequency_cm-1": 194, "symmetry": "B3", "area_percent_of_strongest": "<1", "kinetic_energy_and_motion": "Y 85%"}, {"frequency_cm-1": 216, "symmetry": "B3", "area_percent_of_strongest": "<1", "kinetic_energy_and_motion": "Y 62%, La 29%"}, {"frequency_cm-1": 217, "symmetry": "A", "area_percent_of_strongest": "<1", "kinetic_energy_and_motion": "Y 82%"}, {"frequency_cm-1": 220, "symmetry": "B2", "area_percent_of_strongest": "<1", "kinetic_energy_and_motion": "Y 84%, O 16%"}, {"frequency_cm-1": 221, "symmetry": "B1", "area_percent_of_strongest": "<1", "kinetic_energy_and_motion": "Y 75%"}, {"frequency_cm-1": 226, "symmetry": "B3", "area_percent_of_strongest": "<1", "kinetic_energy_and_motion": "Y 75%"}, {"frequency_cm-1": 227, "symmetry": "B2", "area_percent_of_strongest": "<1", "kinetic_energy_and_motion": "Y 75%, O 18%"}, {"frequency_cm-1": 229, "symmetry": "B2", "area_percent_of_strongest": "<1", "kinetic_energy_and_motion": "Y 80%"}, {"frequency_cm-1": 230, "symmetry": "A", "area_percent_of_strongest": "<1", "kinetic_energy_and_motion": "Y 87%"}, {"frequency_cm-1": 234, "symmetry": "A", "area_percent_of_strongest": "<1", "kinetic_energy_and_motion": "Y 88%"}, {"frequency_cm-1": 234, "symmetry": "B1", "area_percent_of_strongest": "<1", "kinetic_energy_and_motion": "Y 85%"}, {"frequency_cm-1": 235, "symmetry": "B3", "area_percent_of_strongest": "<1", "kinetic_energy_and_motion": "Y 83%, O 16%"}, {"frequency_cm-1": 241, "symmetry": "B1", "area_percent_of_strongest": "<1", "kinetic_energy_and_motion": "Y 88%"}, {"frequency_cm-1": 274, "symmetry": "B1", "area_percent_of_strongest": "<1", "kinetic_energy_and_motion": "O 79%, Y 21%; stretches Y–O"}, {"frequency_cm-1": 276, "symmetry": "B2", "area_percent_of_strongest": "<1", "kinetic_energy_and_motion": "O 85%; stretches Y–O"}, {"frequency_cm-1": 281, "symmetry": "B3", "area_percent_of_strongest": "<1", "kinetic_energy_and_motion": "O 66%, Y 31%"}, {"frequency_cm-1": 282, "symmetry": "B1", "area_percent_of_strongest": "<1", "kinetic_energy_and_motion": "Y 71%, O 25%"}, {"frequency_cm-1": 285, "symmetry": "B2", "area_percent_of_strongest": "<1", "kinetic_energy_and_motion": "Y 81%"}, {"frequency_cm-1": 288, "symmetry": "B3", "area_percent_of_strongest": 2, "kinetic_energy_and_motion": "Y 64%, O 29%"}, {"frequency_cm-1": 294, "symmetry": "A", "area_percent_of_strongest": "<1", "kinetic_energy_and_motion": "O 93%; stretches Y–O"}, {"frequency_cm-1": 296, "symmetry": "B2", "area_percent_of_strongest": 1, "kinetic_energy_and_motion": "O 79%, Y 21%; stretches Y–O"}, {"frequency_cm-1": 299, "symmetry": "B3", "area_percent_of_strongest": 2, "kinetic_energy_and_motion": "O 88%; stretches Y–O"}, {"frequency_cm-1": 301, "symmetry": "B2", "area_percent_of_strongest": 3, "kinetic_energy_and_motion": "O 92%; stretches Y–O"}, {"frequency_cm-1": 302, "symmetry": "B3", "area_percent_of_strongest": 1, "kinetic_energy_and_motion": "O 80%, Y 20%; stretches Y–O"}, {"frequency_cm-1": 302, "symmetry": "B1", "area_percent_of_strongest": "<1", "kinetic_energy_and_motion": "O 76%, Y 23%; stretches Y–O"}, {"frequency_cm-1": 306, "symmetry": "B1", "area_percent_of_strongest": 1, "kinetic_energy_and_motion": "O 91%; stretches Y–O"}, {"frequency_cm-1": 308, "symmetry": "A", "area_percent_of_strongest": 11, "kinetic_energy_and_motion": "O 96%; stretches Y–O"}, {"frequency_cm-1": 314, "symmetry": "B2", "area_percent_of_strongest": "<1", "kinetic_energy_and_motion": "O 95%; stretches Y–O"}, {"frequency_cm-1": 314, "symmetry": "B1", "area_percent_of_strongest": 3, "kinetic_energy_and_motion": "O 85%, Y 15%; stretches Y–O"}, {"frequency_cm-1": 314, "symmetry": "B3", "area_percent_of_strongest": 2, "kinetic_energy_and_motion": "O 94%; stretches La–O and Y–O"}, {"frequency_cm-1": 315, "symmetry": "B2", "area_percent_of_strongest": 3, "kinetic_energy_and_motion": "O 89%"}, {"frequency_cm-1": 316, "symmetry": "B1", "area_percent_of_strongest": 5, "kinetic_energy_and_motion": "O 91%"}, {"frequency_cm-1": 318, "symmetry": "B3", "area_percent_of_strongest": 4, "kinetic_energy_and_motion": "O 90%; stretches Y–O"}, {"frequency_cm-1": 318, "symmetry": "A", "area_percent_of_strongest": 6, "kinetic_energy_and_motion": "O 96%; stretches Y–O"}, {"frequency_cm-1": 328, "symmetry": "B2", "area_percent_of_strongest": 13, "kinetic_energy_and_motion": "O 93%; stretches Y–O"}, {"frequency_cm-1": 331, "symmetry": "A", "area_percent_of_strongest": "<1", "kinetic_energy_and_motion": "O 94%; stretches Y–O"}, {"frequency_cm-1": 335, "symmetry": "B2", "area_percent_of_strongest": 12, "kinetic_energy_and_motion": "O 92%"}, {"frequency_cm-1": 337, "symmetry": "B1", "area_percent_of_strongest": 14, "kinetic_energy_and_motion": "O 94%; stretches Y–O"}, {"frequency_cm-1": 337, "symmetry": "B3", "area_percent_of_strongest": 5, "kinetic_energy_and_motion": "O 94%; stretches Y–O"}, {"frequency_cm-1": 339, "symmetry": "B3", "area_percent_of_strongest": "<1", "kinetic_energy_and_motion": "O 95%; stretches Y–O"}, {"frequency_cm-1": 339, "symmetry": "A", "area_percent_of_strongest": 3, "kinetic_energy_and_motion": "O 95%"}, {"frequency_cm-1": 340, "symmetry": "B1", "area_percent_of_strongest": "<1", "kinetic_energy_and_motion": "O 97%"}, {"frequency_cm-1": 342, "symmetry": "B3", "area_percent_of_strongest": 4, "kinetic_energy_and_motion": "O 91%; stretches Y–O"}, {"frequency_cm-1": 349, "symmetry": "B2", "area_percent_of_strongest": 4, "kinetic_energy_and_motion": "O 88%; stretches Y–O"}, {"frequency_cm-1": 350, "symmetry": "B1", "area_percent_of_strongest": 3, "kinetic_energy_and_motion": "O 87%; stretches Y–O"}, {"frequency_cm-1": 351, "symmetry": "A", "area_percent_of_strongest": "<1", "kinetic_energy_and_motion": "O 93%"}, {"frequency_cm-1": 357, "symmetry": "B1", "area_percent_of_strongest": 99, "kinetic_energy_and_motion": "O 92%; stretches Y–O"}, {"frequency_cm-1": 361, "symmetry": "A", "area_percent_of_strongest": 9, "kinetic_energy_and_motion": "O 93%; stretches Y–O"}, {"frequency_cm-1": 366, "symmetry": "B2", "area_percent_of_strongest": 100, "kinetic_energy_and_motion": "O 92%; stretches Y–O"}, {"frequency_cm-1": 366, "symmetry": "B3", "area_percent_of_strongest": 97, "kinetic_energy_and_motion": "O 91%; stretches Y–O"}, {"frequency_cm-1": 369, "symmetry": "A", "area_percent_of_strongest": 15, "kinetic_energy_and_motion": "O 93%; stretches Y–O"}, {"frequency_cm-1": 374, "symmetry": "A", "area_percent_of_strongest": 2, "kinetic_energy_and_motion": "O 92%; stretches Y–O"}, {"frequency_cm-1": 380, "symmetry": "B3", "area_percent_of_strongest": 38, "kinetic_energy_and_motion": "O 95%; stretches Y–O"}, {"frequency_cm-1": 381, "symmetry": "B1", "area_percent_of_strongest": 38, "kinetic_energy_and_motion": "O 93%; stretches Y–O"}, {"frequency_cm-1": 384, "symmetry": "B2", "area_percent_of_strongest": 2, "kinetic_energy_and_motion": "O 95%; stretches Y–O"}, {"frequency_cm-1": 390, "symmetry": "A", "area_percent_of_strongest": "<1", "kinetic_energy_and_motion": "O 93%; stretches Y–O"}, {"frequency_cm-1": 398, "symmetry": "B3", "area_percent_of_strongest": "<1", "kinetic_energy_and_motion": "O 97%; stretches Y–O"}, {"frequency_cm-1": 398, "symmetry": "B1", "area_percent_of_strongest": "<1", "kinetic_energy_and_motion": "O 97%; stretches Y–O"}, {"frequency_cm-1": 401, "symmetry": "B2", "area_percent_of_strongest": 4, "kinetic_energy_and_motion": "O 97%"}, {"frequency_cm-1": 409, "symmetry": "A", "area_percent_of_strongest": 6, "kinetic_energy_and_motion": "O 96%; stretches Y–O"}, {"frequency_cm-1": 419, "symmetry": "B3", "area_percent_of_strongest": "<1", "kinetic_energy_and_motion": "O 95%; stretches Y–O"}, {"frequency_cm-1": 420, "symmetry": "B1", "area_percent_of_strongest": "<1", "kinetic_energy_and_motion": "O 97%; stretches Y–O"}, {"frequency_cm-1": 422, "symmetry": "B2", "area_percent_of_strongest": 8, "kinetic_energy_and_motion": "O 95%; stretches Y–O"}, {"frequency_cm-1": 427, "symmetry": "A", "area_percent_of_strongest": "<1", "kinetic_energy_and_motion": "O 96%; stretches Y–O"}, {"frequency_cm-1": 432, "symmetry": "B1", "area_percent_of_strongest": 1, "kinetic_energy_and_motion": "O 97%; stretches Y–O"}, {"frequency_cm-1": 435, "symmetry": "B2", "area_percent_of_strongest": "<1", "kinetic_energy_and_motion": "O 98%; stretches Y–O"}, {"frequency_cm-1": 441, "symmetry": "B3", "area_percent_of_strongest": "<1", "kinetic_energy_and_motion": "O 98%; stretches Y–O"}, {"frequency_cm-1": 441, "symmetry": "B1", "area_percent_of_strongest": 5, "kinetic_energy_and_motion": "O 99%; stretches Y–O"}, {"frequency_cm-1": 447, "symmetry": "B3", "area_percent_of_strongest": 18, "kinetic_energy_and_motion": "O 98%; stretches Y–O"}, {"frequency_cm-1": 455, "symmetry": "B2", "area_percent_of_strongest": 8, "kinetic_energy_and_motion": "O 99%; stretches Y–O"}, {"frequency_cm-1": 460, "symmetry": "B3", "area_percent_of_strongest": "<1", "kinetic_energy_and_motion": "O 98%; stretches Y–O"}, {"frequency_cm-1": 470, "symmetry": "B2", "area_percent_of_strongest": 2, "kinetic_energy_and_motion": "O 99%; stretches Y–O"}, {"frequency_cm-1": 471, "symmetry": "B1", "area_percent_of_strongest": 2, "kinetic_energy_and_motion": "O 99%; stretches Y–O"}, {"frequency_cm-1": 504, "symmetry": "A", "area_percent_of_strongest": "<1", "kinetic_energy_and_motion": "O 95%; stretches Y–O"}, {"frequency_cm-1": 516, "symmetry": "B3", "area_percent_of_strongest": "<1", "kinetic_energy_and_motion": "O 95%; stretches Y–O"}, {"frequency_cm-1": 517, "symmetry": "B1", "area_percent_of_strongest": "<1", "kinetic_energy_and_motion": "O 94%; stretches Y–O"}, {"frequency_cm-1": 526, "symmetry": "B2", "area_percent_of_strongest": "<1", "kinetic_energy_and_motion": "O 95%; stretches Y–O"}, {"frequency_cm-1": 547, "symmetry": "B2", "area_percent_of_strongest": "<1", "kinetic_energy_and_motion": "O 94%; stretches Y–O"}, {"frequency_cm-1": 548, "symmetry": "B3", "area_percent_of_strongest": "<1", "kinetic_energy_and_motion": "O 94%; stretches Y–O"}, {"frequency_cm-1": 549, "symmetry": "A", "area_percent_of_strongest": "<1", "kinetic_energy_and_motion": "O 100%; stretches Y–O"}, {"frequency_cm-1": 550, "symmetry": "B1", "area_percent_of_strongest": "<1", "kinetic_energy_and_motion": "O 94%; stretches Y–O"}, {"frequency_cm-1": 555, "symmetry": "A", "area_percent_of_strongest": 1, "kinetic_energy_and_motion": "O 99%; stretches Y–O"}, {"frequency_cm-1": 562, "symmetry": "A", "area_percent_of_strongest": 2, "kinetic_energy_and_motion": "O 99%; stretches Y–O"}, {"frequency_cm-1": 574, "symmetry": "A", "area_percent_of_strongest": "<1", "kinetic_energy_and_motion": "O 96%; stretches Y–O"}, {"frequency_cm-1": 577, "symmetry": "B2", "area_percent_of_strongest": 9, "kinetic_energy_and_motion": "O 95%; stretches Y–O"}, {"frequency_cm-1": 581, "symmetry": "A", "area_percent_of_strongest": "<1", "kinetic_energy_and_motion": "O 96%; stretches Y–O"}, {"frequency_cm-1": 583, "symmetry": "B3", "area_percent_of_strongest": 9, "kinetic_energy_and_motion": "O 96%; stretches Y–O"}, {"frequency_cm-1": 585, "symmetry": "B1", "area_percent_of_strongest": 11, "kinetic_energy_and_motion": "O 96%; stretches Y–O"}], "optical_modes_by_where_symmetry_allows_them": {"Raman": "27A", "Raman and infrared": "30B1 + 30B2 + 30B3"}, "mean_electronic_permittivity": 3.79}, "ground_state": {"method": "r²SCAN", "program": "dft", "energy_above_hull_meV_per_atom": 13, "magnetic_order": "none"}, "notes_on_the_results": {"notes": ["The line at 357 cm⁻¹ is 99% as strong as the strongest, so a small error could make them change places.", "A spectrum might not resolve the strongest and the line at 366.1 cm⁻¹. As one line, they would have an efficiency of 72.3 × 10⁻⁹ per cm and steradian, but only vibrations that symmetry makes equal count as one line here.", "In the vibration at 366 cm⁻¹, with the largest move of an atom taken as 0.1 Å, the first-order changes of length include −0.10 to +0.10 Å for Y–O (2.23 to 2.37 Å long, and changing most at 2.26) and −0.06 to +0.06 Å for La–O (2.35 to 2.43 Å long, and changing most at 2.42).", "For the three strongest lines, the sites with at least 15% of the kinetic energy are: O3 (42%) in the B2 line at 366 cm⁻¹; O6 (27%), O2 (27%) and O5 (18%) in the B1 line at 357 cm⁻¹; O5 (21%) and O3 (19%) in the B3 line at 366 cm⁻¹. An element's sites are numbered in the structure's order.", "Polar modes are given at their transverse frequencies, with only the Raman area that is scattered within about 15 cm⁻¹ of those. Their longitudinal and oblique waves scatter at other frequencies, up to 612 cm⁻¹, and are left out of the lines, the total and the shares."]}, "run_times": {"this_property": ["r²SCAN DFPT Γ-point phonons, permittivity and Born charges with their ground state (40 atoms, 3×3×3 k-mesh, further k-points of its own for the field's response): 5.1 min on 16 vCPUs (AMD EPYC).", "r²SCAN DFPT Raman tensors and χ⁽²⁾ with their ground state (40 atoms, 2×2×2 k-mesh, further k-points of its own for the field's response): 2.2 min on 16 vCPUs (AMD EPYC).", "Together these used 1.9 vCPU-hours."]}}